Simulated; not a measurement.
{"formula": "K3PbS3", "space_group": "C2/m", "property": "orbital make-up of the electronic states", "method": {"name": "r²SCAN+rVV10, with Löwdin's projections of the states", "program": "our DFT code", "known_error": "In our tests on 61 crystals, our DFT code and VASP agreed within 0.05 eV on a centre and 1 point on a share nine times in ten, but another choice of orbitals often changes a share by 10 to 60% of itself, and typically moves a centre by 0.1 eV, or by 0.3 for an early metal's d and 0.7 for a metal's p."}, "notes": ["Our DFT code projects the states on free atoms' orbitals, made orthogonal by Löwdin's method, and our own script averages over energy, so counts and shares are approximate.", "A shell's centre is the mean energy of the middle 80% of its filled states, over all its element's atoms, and its marks are the means around their 10% and 90% points. Its count includes its share of the bonds, so a formally empty shell has one too.", "Energies are from the valence-band top, and states are counted down to −17 eV. A shell may have gaps between its marks, so its centre is a mean and needn't be a level. Weight in a distant band can pull a mark far out, and the centre too.", "The shares of the highest filled and the lowest empty state are means over any states that are degenerate with them. Those within 0.3 eV can differ, since a flatter band nearby can outweigh that state.", "The rest of the states lies in shells that aren't named, such as most elements' outer s, or in no orbital, as between the atoms. Most metals' empty p shells aren't projected on, so their neighbours' counts and shares take in part of that weight.", "These states are calculated without spin–orbit coupling, which would split Pb 6p."], "caution": "The crystal's structure or ground state is in some doubt; see the notes after the results.", "values": {"filled_shells": {"K 3p": {"electrons_per_atom": 6.0, "centre_eV": -13.61, "lower_mark_eV": -13.9, "upper_mark_eV": -13.2}, "Pb 6s": {"electrons_per_atom": 1.4, "centre_eV": -8.62, "lower_mark_eV": -12.6, "upper_mark_eV": -5.6}, "Pb 6p": {"electrons_per_atom": 2.1, "centre_eV": null, "lower_mark_eV": null, "upper_mark_eV": -1.6}, "S 3p": {"electrons_per_atom": 5.0, "centre_eV": -1.5, "lower_mark_eV": -3.2, "upper_mark_eV": -0.7}}, "shares_within_0.3_eV_of_the_valence_band_top_percent": {"S 3p": 80, "Pb 6p": 11, "Pb 6s": 4, "the rest": 5}, "shares_within_0.3_eV_of_the_conduction_band_bottom_percent": {"S 3p": 60, "Pb 6s": 29, "Pb 6p": 1, "the rest": 10}, "shares_of_the_highest_filled_state_percent": {"S 3p": 79, "Pb 6p": 12, "Pb 6s": 5, "the rest": 4}, "shares_of_the_lowest_empty_state_percent": {"S 3p": 57, "Pb 6s": 29, "Pb 6p": 1, "the rest": 13}}, "structure": {"cell": {"a": 8.942, "b": 12.702, "c": 8.635, "beta": 116.72}, "sites": [["K", "4e", 0.25, 0.25, 0], ["K", "4h", 0, 0.1642, 0.5], ["K", "4i", 0.2933, 0, 0.3213], ["Pb", "4i", 0.3683, 0, 0.8262], ["S", "4i", 0.0975, 0, 0.8429], ["S", "8j", 0.098, 0.3395, 0.3186]], "relaxed_in": "r²SCAN+rVV10", "starting_structure": "a guess, made by putting other elements into another crystal's structure, and relaxing or resizing it with learned potentials"}, "ground_state": {"method": "r²SCAN+rVV10", "program": "our DFT code", "energy_above_hull_meV_per_atom": 55, "magnetic_order": "none"}, "notes_on_the_results": {"notes": ["Part of Pb 6p lies far down, among the s bands, which pull its lower mark down to −11.5 eV, and can pull its centre too, which comes out at −4.46 eV, so neither is given as a value.", "The highest energy at which K 3p holds most of the states is −13.16 eV, and the next band begins 0.40 eV above that.", "The remaining notes are on the crystal's structure and ground state.", "Spin–orbit coupling narrows the gap in r²SCAN+rVV10 little, if at all. In our tests on such compounds of Pb, Bi or Po, that gap was typically 20 to 30% narrower than HSE06's, which may itself be too wide."]}, "run_times": {"this_property": ["Our DFT code, r²SCAN+rVV10 single point with density of states (14 atoms, 4×4×4 k-mesh, 8×8×8 k-mesh for the density of states): 76 s on 16 vCPUs (Intel Xeon)."]}}